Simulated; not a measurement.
{"series": "On fluorinated monoclinic HfO₂(-111), with 18.3 F per nm², one Hf atom takes one PEt₃ after another", "what_changes": "their number", "about": "These values are gathered from the members' own records, and the series may have further members that aren't given here. A pair of members is compared in the methods that have both. The methods disagree on it if two put it in opposite orders, each by more than any stated margin, and it's otherwise too close to tell if one is within that margin. Signs are counted likewise. A percentage is null where the mean size is within the margin. Agreement between methods doesn't show that they're right.", "quantities": [{"quantity": "the energy to take up the last ligand, in eV", "methods_and_checks": ["A model of a step in thermal atomic layer etching. Materials and reagents are varied systematically, so this pair needn't be a known or workable etch. Each value is the energy of its equation's right side less the left, so a large positive one is a very unfavourable step. What isn't in square brackets is a gas. Each gas is the one written molecule, though some would condense or form dimers, as those of Al and Ga do strongly. Plane-wave PAW DFT, with no zero-point terms. Learned potentials proposed the structures, r²SCAN+rVV10 converged them, and any other method is a single point on those. RPBE has no dispersion term, so can put a state that dispersion binds, as it does a large adsorbed molecule, far too high. This sort of step hasn't been checked against measurements on surfaces. With two or more ligands on the atom, one search alone can miss a far lower form. "], "members": [{"member": "1", "note": "[surface] + PEt₃ → [Hf with 1 PEt₃]. It starts from a rebuilt surface, 1.19 eV below the prepared one in r²SCAN+rVV10, in which the Hf atom has already come out onto the surface, 6.3 Å from its site, and has 6 F as neighbours. An O and an F have also traded sites 8 Å from that atom, which gives 0.2 eV of that gain. With 1 PEt₃, 1 of the surface's own O has changed site. That state's energy includes this, on which the methods can differ much. PEt₃ is triethylphosphine. The whole face can rebuild to a lower form. Its own record lists a doubt.", "r²SCAN+rVV10": -1.9, "HSE06-D3(BJ)": -1.88, "rev-vdW-DF2": -1.46, "RPBE": 0.07, "ωB97M-V": -1.86}, {"member": "2", "note": "[Hf with 1 PEt₃] + PEt₃ → [Hf with 2 PEt₃]. It starts from a rebuilt surface, 1.19 eV below the prepared one in r²SCAN+rVV10, in which the Hf atom has already come out onto the surface, 6.3 Å from its site, and has 6 F as neighbours. An O and an F have also traded sites 8 Å from that atom, which gives 0.2 eV of that gain. With 1 PEt₃, 1 of the surface's own O has changed site. That state's energy includes this, on which the methods can differ much. With 2 PEt₃, 1 of the surface's own O has changed site. That state's energy includes this, on which the methods can differ much. PEt₃ is triethylphosphine. The whole face can rebuild to a lower form. Its own record lists a doubt.", "r²SCAN+rVV10": -1.59, "HSE06-D3(BJ)": -1.72, "rev-vdW-DF2": -1.42, "RPBE": -0.1, "ωB97M-V": -1.59}], "agreement": {"margin": 0.03, "all methods but RPBE": {"on_each_member's_sign": {"agree": 2, "disagree": 0}, "on_each_pair's_order": {"agree": 1, "disagree": 0}}, "all methods": {"on_each_member's_sign": {"agree": 1, "disagree": 1}, "on_each_pair's_order": {"agree": 0, "disagree": 1}}, "HSE06-D3(BJ) against r²SCAN+rVV10": {"on_each_member's_sign": {"agree": 2, "disagree": 0}, "on_each_pair's_order": {"agree": 1, "disagree": 0}, "mean_difference": -0.055, "mean_absolute_difference_as_percent_of_the_mean_size": 4.3, "mean_absolute_difference_in_changes_between_members_as_percent_of_their_mean_size": 48.4}, "rev-vdW-DF2 against r²SCAN+rVV10": {"on_each_member's_sign": {"agree": 2, "disagree": 0}, "on_each_pair's_order": {"agree": 1, "disagree": 0}, "mean_difference": 0.305, "mean_absolute_difference_as_percent_of_the_mean_size": 17.5, "mean_absolute_difference_in_changes_between_members_as_percent_of_their_mean_size": 87.1}, "ωB97M-V against r²SCAN+rVV10": {"on_each_member's_sign": {"agree": 2, "disagree": 0}, "on_each_pair's_order": {"agree": 1, "disagree": 0}, "mean_difference": 0.02, "mean_absolute_difference_as_percent_of_the_mean_size": 1.1, "mean_absolute_difference_in_changes_between_members_as_percent_of_their_mean_size": 12.9}, "RPBE against r²SCAN+rVV10": {"on_each_member's_sign": {"agree": 1, "disagree": 1}, "on_each_pair's_order": {"agree": 0, "disagree": 1}, "mean_difference": 1.73, "mean_absolute_difference_as_percent_of_the_mean_size": 99.1, "mean_absolute_difference_in_changes_between_members_as_percent_of_their_mean_size": 154.8}}}, {"quantity": "the energy for the atom to leave with its ligands, in eV", "methods_and_checks": ["A model of a step in thermal atomic layer etching. Materials and reagents are varied systematically, so this pair needn't be a known or workable etch. Each value is the energy of its equation's right side less the left, so a large positive one is a very unfavourable step. What isn't in square brackets is a gas. Each gas is the one written molecule, though some would condense or form dimers, as those of Al and Ga do strongly. Plane-wave PAW DFT, with no zero-point terms. Learned potentials proposed the structures, r²SCAN+rVV10 converged them, and any other method is a single point on those. RPBE has no dispersion term, so can put a state that dispersion binds, as it does a large adsorbed molecule, far too high. This sort of step hasn't been checked against measurements on surfaces. With two or more ligands on the atom, one search alone can miss a far lower form. "], "members": [{"member": "1", "note": "[Hf with 1 PEt₃] → [vacancy] + HfF₄(PEt₃). It starts from a rebuilt surface, 1.19 eV below the prepared one in r²SCAN+rVV10, in which the Hf atom has already come out onto the surface, 6.3 Å from its site, and has 6 F as neighbours. An O and an F have also traded sites 8 Å from that atom, which gives 0.2 eV of that gain. With 1 PEt₃, 1 of the surface's own O has changed site. That state's energy includes this, on which the methods can differ much. The whole face can rebuild to a lower form. Its own record lists a doubt.", "r²SCAN+rVV10": 3.61, "HSE06-D3(BJ)": 3.42, "rev-vdW-DF2": 2.74, "RPBE": 0.39, "ωB97M-V": 3.71}, {"member": "2", "note": "[Hf with 2 PEt₃] → [vacancy] + HfF₄(PEt₃)₂. It starts from a rebuilt surface, 1.19 eV below the prepared one in r²SCAN+rVV10, in which the Hf atom has already come out onto the surface, 6.3 Å from its site, and has 6 F as neighbours. An O and an F have also traded sites 8 Å from that atom, which gives 0.2 eV of that gain. With 2 PEt₃, 1 of the surface's own O has changed site. That state's energy includes this, on which the methods can differ much. The whole face can rebuild to a lower form. Its own record lists a doubt.", "r²SCAN+rVV10": 4.31, "HSE06-D3(BJ)": 4.27, "rev-vdW-DF2": 3.41, "RPBE": 0.37, "ωB97M-V": 4.42}], "agreement": {"margin": 0.03, "all methods but RPBE": {"on_each_member's_sign": {"agree": 2, "disagree": 0}, "on_each_pair's_order": {"agree": 1, "disagree": 0}}, "all methods": {"on_each_member's_sign": {"agree": 2, "disagree": 0}, "on_each_pair's_order": {"agree": 0, "disagree": 0, "too_close_to_tell": 1}}, "HSE06-D3(BJ) against r²SCAN+rVV10": {"on_each_member's_sign": {"agree": 2, "disagree": 0}, "on_each_pair's_order": {"agree": 1, "disagree": 0}, "mean_difference": -0.115, "mean_absolute_difference_as_percent_of_the_mean_size": 2.9, "mean_absolute_difference_in_changes_between_members_as_percent_of_their_mean_size": 21.4}, "rev-vdW-DF2 against r²SCAN+rVV10": {"on_each_member's_sign": {"agree": 2, "disagree": 0}, "on_each_pair's_order": {"agree": 1, "disagree": 0}, "mean_difference": -0.885, "mean_absolute_difference_as_percent_of_the_mean_size": 22.3, "mean_absolute_difference_in_changes_between_members_as_percent_of_their_mean_size": 4.3}, "ωB97M-V against r²SCAN+rVV10": {"on_each_member's_sign": {"agree": 2, "disagree": 0}, "on_each_pair's_order": {"agree": 1, "disagree": 0}, "mean_difference": 0.105, "mean_absolute_difference_as_percent_of_the_mean_size": 2.7, "mean_absolute_difference_in_changes_between_members_as_percent_of_their_mean_size": 1.4}, "RPBE against r²SCAN+rVV10": {"on_each_member's_sign": {"agree": 2, "disagree": 0}, "on_each_pair's_order": {"agree": 0, "disagree": 0, "too_close_to_tell": 1}, "mean_difference": -3.58, "mean_absolute_difference_as_percent_of_the_mean_size": 90.4, "mean_absolute_difference_in_changes_between_members_as_percent_of_their_mean_size": 102.9}}}, {"quantity": "the energy of the whole removal from this site, in eV", "methods_and_checks": ["A model of a step in thermal atomic layer etching. Materials and reagents are varied systematically, so this pair needn't be a known or workable etch. Each value is the energy of its equation's right side less the left, so a large positive one is a very unfavourable step. What isn't in square brackets is a gas. Each gas is the one written molecule, though some would condense or form dimers, as those of Al and Ga do strongly. Plane-wave PAW DFT, with no zero-point terms. Learned potentials proposed the structures, r²SCAN+rVV10 converged them, and any other method is a single point on those. RPBE has no dispersion term, so can put a state that dispersion binds, as it does a large adsorbed molecule, far too high. This sort of step hasn't been checked against measurements on surfaces. With two or more ligands on the atom, one search alone can miss a far lower form. "], "members": [{"member": "1", "note": "[surface] + PEt₃ → [vacancy] + HfF₄(PEt₃). It starts from a rebuilt surface, 1.19 eV below the prepared one in r²SCAN+rVV10, in which the Hf atom has already come out onto the surface, 6.3 Å from its site, and has 6 F as neighbours. An O and an F have also traded sites 8 Å from that atom, which gives 0.2 eV of that gain. The whole face can rebuild to a lower form. Its own record lists a doubt.", "r²SCAN+rVV10": 1.71, "HSE06-D3(BJ)": 1.54, "rev-vdW-DF2": 1.28, "RPBE": 0.46, "ωB97M-V": 1.86}, {"member": "2", "note": "[surface] + 2 PEt₃ → [vacancy] + HfF₄(PEt₃)₂. It starts from a rebuilt surface, 1.19 eV below the prepared one in r²SCAN+rVV10, in which the Hf atom has already come out onto the surface, 6.3 Å from its site, and has 6 F as neighbours. An O and an F have also traded sites 8 Å from that atom, which gives 0.2 eV of that gain. The whole face can rebuild to a lower form. Its own record lists a doubt.", "r²SCAN+rVV10": 0.82, "HSE06-D3(BJ)": 0.67, "rev-vdW-DF2": 0.53, "RPBE": 0.34, "ωB97M-V": 0.97}], "agreement": {"margin": 0.03, "all methods but RPBE": {"on_each_member's_sign": {"agree": 2, "disagree": 0}, "on_each_pair's_order": {"agree": 1, "disagree": 0}}, "all methods": {"on_each_member's_sign": {"agree": 2, "disagree": 0}, "on_each_pair's_order": {"agree": 1, "disagree": 0}}, "HSE06-D3(BJ) against r²SCAN+rVV10": {"on_each_member's_sign": {"agree": 2, "disagree": 0}, "on_each_pair's_order": {"agree": 1, "disagree": 0}, "mean_difference": -0.16, "mean_absolute_difference_as_percent_of_the_mean_size": 12.6, "mean_absolute_difference_in_changes_between_members_as_percent_of_their_mean_size": 2.2}, "rev-vdW-DF2 against r²SCAN+rVV10": {"on_each_member's_sign": {"agree": 2, "disagree": 0}, "on_each_pair's_order": {"agree": 1, "disagree": 0}, "mean_difference": -0.36, "mean_absolute_difference_as_percent_of_the_mean_size": 28.5, "mean_absolute_difference_in_changes_between_members_as_percent_of_their_mean_size": 15.7}, "ωB97M-V against r²SCAN+rVV10": {"on_each_member's_sign": {"agree": 2, "disagree": 0}, "on_each_pair's_order": {"agree": 1, "disagree": 0}, "mean_difference": 0.15, "mean_absolute_difference_as_percent_of_the_mean_size": 11.9, "mean_absolute_difference_in_changes_between_members_as_percent_of_their_mean_size": 0.0}, "RPBE against r²SCAN+rVV10": {"on_each_member's_sign": {"agree": 2, "disagree": 0}, "on_each_pair's_order": {"agree": 1, "disagree": 0}, "mean_difference": -0.865, "mean_absolute_difference_as_percent_of_the_mean_size": 68.4, "mean_absolute_difference_in_changes_between_members_as_percent_of_their_mean_size": 86.5}}}]}